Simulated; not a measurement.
{"formula": "Sc2Ni2Ge", "space_group": "Immm", "property": "Bader charges", "method": {"name": "r²SCAN, with Bader's analysis of the density", "program": "our DFT code", "known_error": "In our tests on over 100 crystals, our DFT code's and VASP's mean charges of an element differed by 0.01 e in the median, and by about 0.3 e at most, in perchlorates, where our DFT code's match a calculation with all the electrons."}, "notes": ["A Bader charge is not an oxidation state: in a salt it's usually smaller, and in an alloy it also counts how the atoms share the space.", "Our own script averages the atoms' charges, and gives any maximum of the density on a bond between two like atoms of a non-metal or metalloid to those atoms.", "Electrons between the atoms, as in an electride, count as an atom's unless the density has a maximum there."], "values": {"mean_charges_e": {"Sc": 1.52, "Ni": -1.04, "Ge": -0.97}, "mean_basin_volumes_Å3": {"Sc": 11.3, "Ni": 17.3, "Ge": 21.0}}, "structure": {"cell": {"a": 4.011, "b": 5.034, "c": 7.746}, "sites": [["Sc", "4i", 0, 0, 0.3009], ["Ni", "4g", 0, 0.2654, 0], ["Ge", "2b", 0, 0.5, 0.5]], "relaxed_in": "r²SCAN", "starting_structure": "a guess, made by putting other elements into a known structure and scaling its cell"}, "ground_state": {"method": "r²SCAN", "program": "our DFT code", "energy_above_hull_meV_per_atom": 47, "magnetic_order": "none"}, "run_times": {"this_property": ["Our DFT code, r²SCAN single point with Bader charges (5 atoms, 1,152 k-points): 31 s on 4 vCPUs (Intel Xeon)."]}}